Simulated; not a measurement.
{"formula": "Sr6MgRu2O12", "space_group": "C2/m", "property": "altermagnetism and spin splitting", "method": {"name": "r²SCAN", "program": "dft", "known_error": "Its classing of a given order agreed with a second analysis for all 137 antiferromagnets in our tests, so it is as sure as the calculated order and structure."}, "notes": ["The remaining notes are on the crystal's structure and ground state.", "r²SCAN can choose the wrong magnetic order, or give one to a crystal that really has none."], "caution": "The crystal's structure or ground state is in some doubt; see the notes after the results.", "structure": {"cell": {"a": 16.541, "b": 5.516, "c": 6.903, "beta": 113.54}, "sites": [["Sr", "4i", 0.1128, 0, 0.7081], ["Sr", "4i", 0.2084, 0, 0.2913], ["Sr", "4i", 0.4512, 0, 0.7107], ["Mg", "2a", 0, 0, 0], ["Ru", "4i", 0.334, 0, 0.001], ["O", "4e", 0.25, 0.25, 0], ["O", "4i", 0.057, 0, 0.3317], ["O", "4i", 0.281, 0, 0.6839], ["O", "4i", 0.3853, 0, 0.315], ["O", "8j", 0.086, 0.2585, -0.0002]], "relaxed_in": "r²SCAN", "starting_structure": "a guess, made by putting other elements into another crystal's structure, and relaxing or resizing it with learned potentials"}, "values": {"is_altermagnet": false, "largest_spin_moment_within_a_sphere_μB": 1.4}, "ground_state": {"method": "r²SCAN", "program": "dft", "energy_above_hull_meV_per_atom": 0, "magnetic_order": "antiferromagnetic"}, "notes_on_the_results": {"notes": ["In the calculated order, spins are opposed in all of the Ru–Ru pairs at 3.91 Å and in all at 5.50 Å. The real crystal's pattern can be another.", "It isn't an altermagnet, since an inversion takes one spin's atoms to the other's, which makes the two spins' bands the same at every k-point. None of the orders that were searched is one.", "The remaining notes are on the crystal's structure and ground state.", "Without a U, the gap in r²SCAN of a compound with moments on an open d shell can be several times too narrow.", "The ground state leaves out spin–orbit coupling, which is strong on Ru, and can change or remove the moments, and with them the order and any gap."]}}